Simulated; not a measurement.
{"formula": "Sc3Rh2Si4", "space_group": "Pnma", "property": "Bader charges", "method": {"name": "r²SCAN, with Bader's analysis of the density", "program": "our DFT code", "known_error": "In our tests on over 100 crystals, our DFT code's and VASP's mean charges of an element differed by 0.01 e in the median, and by about 0.3 e at most, in perchlorates, where our DFT code's match a calculation with all the electrons."}, "notes": ["Sites are numbered by element in the order of the structure's list, and are given only where an element's atoms differ by 0.05 e or more.", "A Bader charge is not an oxidation state: in a salt it's usually smaller, and in an alloy it also counts how the atoms share the space.", "Our own script averages the atoms' charges, and gives any maximum of the density on a bond between two like atoms of a non-metal or metalloid to those atoms.", "Electrons between the atoms, as in an electride, count as an atom's unless the density has a maximum there."], "caution": "The crystal's structure or ground state is in some doubt; see the notes after the results.", "values": {"mean_charges_e": {"Sc": 1.56, "Rh": -1.42, "Si": -0.46}, "charges_of_unlike_sites_e": {"Si1": -0.08, "Si2": -0.05, "Si3": -0.91, "Si4": -0.81}, "mean_basin_volumes_Å3": {"Sc": 11.0, "Rh": 21.0, "Si": 17.9}}, "structure": {"cell": {"a": 11.73, "b": 4.017, "c": 12.437}, "sites": [["Sc", "4c", 0.0179, 0.25, 0.1889], ["Sc", "4c", 0.2415, 0.25, 0.3461], ["Sc", "4c", 0.2996, 0.25, 0.0815], ["Rh", "4c", 0.4107, 0.25, 0.5236], ["Rh", "4c", 0.4492, 0.25, 0.8661], ["Si", "4c", 0.0607, 0.25, 0.4724], ["Si", "4c", 0.1095, 0.25, 0.9294], ["Si", "4c", 0.1252, 0.25, 0.7337], ["Si", "4c", 0.3259, 0.25, 0.699]], "relaxed_in": "r²SCAN", "starting_structure": "a guess, made by putting other elements into another crystal's structure, and relaxing or resizing it with learned potentials"}, "ground_state": {"method": "r²SCAN", "program": "our DFT code", "energy_above_hull_meV_per_atom": 0, "magnetic_order": "none"}, "notes_on_the_results": {"notes": ["The remaining notes are on the crystal's structure and ground state.", "Learned potentials relaxed some other structures of this formula and put them higher, and DFT didn't calculate them, so one may still be lower."]}, "run_times": {"this_property": ["Our DFT code, r²SCAN single point with Bader charges (36 atoms, 162 k-points): 53 s on 16 vCPUs (AMD EPYC)."]}}